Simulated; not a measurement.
{"formula": "AuRhSe4", "space_group": "P2/m", "property": "orbital make-up of the electronic states", "method": {"name": "r²SCAN, with Löwdin's projections of the states", "program": "our DFT code", "known_error": "In our tests on 61 crystals, our DFT code and VASP agreed within 0.05 eV on a centre and 1 point on a share nine times in ten, but another choice of orbitals often changes a share by 10 to 60% of itself, and typically moves a centre by 0.1 eV, or by 0.3 for an early metal's d and 0.7 for a metal's p."}, "notes": ["Our DFT code projects the states on free atoms' orbitals, made orthogonal by Löwdin's method, and our own script averages over energy, so counts and shares are approximate.", "A shell's centre is the mean energy of the middle 80% of its filled states, over all its element's atoms, and its marks are the means around their 10% and 90% points. Its count includes its share of the bonds, so a formally empty shell has one too.", "Energies are from the Fermi level, and states are counted down to −12 eV, or −17 for Se 4p. A shell may have gaps between its marks, so its centre is a mean and needn't be a level. Weight in a distant band can pull a mark far out, and the centre too.", "Densities of states are of both spins, and are converged to about 5%, except beside narrow peaks and in dips. Those at the Fermi level are averaged over about 0.1 eV, so beside a steep edge they take in its tail.", "The rest of the states lies in shells that aren't named, such as most elements' outer s, or in no orbital, as between the atoms. Most metals' empty p shells aren't projected on, so their neighbours' counts and shares take in part of that weight.", "These states are calculated without spin–orbit coupling, which would split Au 5d and Se 4p."], "caution": "The crystal's structure or ground state is in some doubt; see the notes after the results.", "structure": {"cell": {"a": 4.911, "b": 3.721, "c": 7.247, "beta": 91.55}, "sites": [["Au", "1a", 0, 0, 0], ["Rh", "1f", 0, 0.5, 0.5], ["Se", "2m", 0.301, 0, 0.3974], ["Se", "2n", 0.2069, 0.5, 0.8181]], "relaxed_in": "r²SCAN", "starting_structure": "a guess, made by putting other elements into another crystal's structure, and relaxing or resizing it with learned potentials"}, "values": {"filled_shells": {"Au 5d": {"electrons_per_atom": 9.3, "centre_eV": -5.0, "lower_mark_eV": -6.6, "upper_mark_eV": -3.2}, "Rh 4d": {"electrons_per_atom": 8.0, "centre_eV": -3.04, "lower_mark_eV": -5.3, "upper_mark_eV": -1.4}, "Se 4p": {"electrons_per_atom": 4.3, "centre_eV": -3.74, "lower_mark_eV": -6.5, "upper_mark_eV": -1.3}}, "states_at_the_fermi_level_per_eV_per_atom": 0.017, "mean_states_per_eV_per_atom_in_ranges_from_the_fermi_level": {"−1.5 to 0 eV": 0.42, "−0.3 to 0 eV": 0.03, "0 to 0.3 eV": 0.088, "0 to 1.5 eV": 0.43}, "shares_at_the_fermi_level_percent": {"Se 4p": 68, "Rh 4d": 15, "Au 5d": 11, "the rest": 6}, "states_at_the_fermi_level_per_eV_per_atom_of_its_element": {"Au 5d": 0.011, "Rh 4d": 0.016, "Se 4p": 0.017}}, "ground_state": {"method": "r²SCAN", "program": "our DFT code", "energy_above_hull_meV_per_atom": 0, "magnetic_order": "none"}, "notes_on_the_results": {"notes": ["Within 1.5 eV of the Fermi level the density of states, per eV and atom and averaged over about 0.1 eV, is highest (1.15) at the lower end of that range. Within 1.5 eV of the Fermi level it is lowest (0.011) at −0.05 eV.", "The remaining notes are on the crystal's structure and ground state.", "The ground state's bands, in r²SCAN, touch or overlap only slightly, and that functional can close a real gap."]}, "run_times": {"this_property": ["Our DFT code, r²SCAN single point with density of states (6 atoms, 350 k-points, 2,268-point k-mesh for the density of states): 21 s on 16 vCPUs (AMD EPYC)."]}}